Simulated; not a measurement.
{"material": "F-43m InAs(110) on R-3m CuAlO₂(01-12)", "family": "junctions of semiconductors and insulators", "design": {"substrate": "CuAlO2", "film": "InAs", "fit": 1}, "method": "One abrupt interface between two stoichiometric slabs in vacuum, at 0 K, with the film strained to the substrate. Indices are on the axes of each space group's standard setting. Each crystal was relaxed beforehand in r²SCAN+rVV10 in VASP. The learned potential PET-MAD ranked its faces and endings, and with D3 chose the arrangement, and but for magnetic metals and some other magnets set the film's thinning and inner displacements and each slab's far face, which DFT holds as they are. r²SCAN+rVV10 in our DFT code (PAW, 480 eV, dipole correction) relaxed up to 6 Å on each side of the interface, and the same atoms of each slab alone, for up to three pairs of endings. The values are those of the pair with the highest work of separation less the cost of its two cuts, which is the potential's less what the bare slabs gain in DFT. Band edges are those of the unstrained bulk crystals in HSE06, plus any spin–orbit shift from r²SCAN in VASP, lined up by the atoms' potentials in each slab's middle, and followed to the interface along any field there.", "check_against_measurements": {"summary": "The valence offsets were compared with published measurements on 103 pairs, whatever face was measured, and the conduction offsets on 40, many of them derived from measured gaps. They were 0.91 and 0.93 eV off (root mean square). Half of the valence offsets were within 0.38 eV, but 19 missed by over 1 eV, and the worst by 3.9 eV. Sorted afterwards, those with a face that is said to be made neutral by a partly filled plane, or with a warning of a field, did no better than predicting no change, and those with a gap of over 6 eV were about 1.2 eV off. The work and the dipole are unchecked. About a fifth of the library was added after this comparison: most of its magnets, ordered alloys and semimetals, every crystal of over 24 atoms, and those with Pr, Nd or a noble gas.", "properties": {"valence offset": {"bar": "missed, with a mean error in a change of 0.92 eV, against a bar of 0.35 and 1.76 for predicting no change", "least_change_taken_as_resolved": "0.95 eV"}, "conduction offset": {"bar": "missed, with a mean error in a change of 0.70 eV, against a bar of 0.35 and 1.42 for predicting no change", "least_change_taken_as_resolved": "0.95 eV"}}}, "known_limit": "Our DFT code often warns that a k-mesh, which is shifted off Γ, lacks the crystal's symmetry. For 107 bulk crystals with that warning, the HSE06 gaps were within 0.1 eV of VASP's. Its effect on the slabs is untested.", "warnings": ["Nothing tests how far the two crystals would react in time, or whether this interface could be grown. Other faces, endings or oxygen contents can give very different values."], "caution": "Some of these results are doubtful; see the notes after them.", "substrate": {"formula": "CuAlO2", "space_group": "R-3m", "lattice_lengths_A": [2.834, 2.834, 16.945], "face": "(01-12)", "cells_in_the_ending": 1, "outer_planes_before_relaxing": "O, CuAl at 0.5 Å, O at 1.0 Å, O at 2.4 Å", "on_the_relaxed_bare_face": "each element's outermost atom lies at a depth of 0.0 Å for O, 0.5 Å for Cu and 0.6 Å for Al", "hse06_gap_eV": 3.5, "r2scan_rvv10_gap_without_spin_orbit_coupling_eV": 2.24, "spin_orbit_coupling_included": true, "bare_ionisation_energy_eV": 5.93, "bare_electron_affinity_eV": 2.43}, "film": {"formula": "InAs", "space_group": "F-43m", "lattice_lengths_A": [6.088, 6.088, 6.088], "face": "(110)", "cells_in_the_ending": 1, "outer_planes_before_relaxing": "InAs, InAs at 2.2 Å", "on_the_relaxed_bare_face": "each element's outermost atom lies at a depth of 0.0 Å for As and 0.7 Å for In", "note": "The lattice lengths are the unstrained crystal's, and the bare levels the strained film's.", "hse06_gap_eV": 0.29, "r2scan_rvv10_gap_without_spin_orbit_coupling_eV": 0.12, "spin_orbit_coupling_included": true, "bare_ionisation_energy_eV": 5.07, "bare_electron_affinity_eV": 4.78}, "fit": "2 cells of InAs(110) on 3 of CuAlO₂(01-12), with [001] along [01-1-1], in 50.0 Å² and 140 atoms; the film is strained by −1.2% and −3.4% in the plane and +2.1% along its normal", "values": {"valence_offset_eV": 1.12, "conduction_offset_eV": -2.09, "work_of_separation_J_per_m2": 0.79, "shortest_distance_across_A": 2.39, "interface_dipole_eV": 0.26, "alignment": "straddling (type I), with the lower conduction edge in InAs and the higher valence edge in InAs"}, "standard_errors": {}, "definitions": {"valence_offset_eV": "The film's valence edge less the substrate's.", "conduction_offset_eV": "The film's conduction edge less the substrate's.", "work_of_separation_J_per_m2": "The energy to part the interface into two relaxed slabs, with the film still strained.", "shortest_distance_across_A": "The shortest distance between an atom of the substrate and one of the film.", "interface_dipole_eV": "How far joining raises the film's levels against the substrate's, from where a common vacuum level puts them."}, "search": ["the learned potential PET-MAD, with D3's dispersion, relaxed 32 placings, and has a work of separation of 0.75 J/m² for this one", "CuAlO₂ ends, before relaxing and in one cell of its face, in O, CuAl at 0.5 Å, O at 1.0 Å, O at 2.4 Å", "InAs ends, before relaxing and in one cell of its face, in InAs, InAs at 2.2 Å"], "other_endings": [], "bonding": "shortest distance across 2.39 Å (In–O, the film's atom first); contacts within 1.17 times their covalent radii and 0.7 Å of both atoms' shortest: In–O 2.0 per nm² at 2.39 Å, In–Cu 6.0 per nm² at 2.77–2.93 Å, As–Cu 4.0 per nm² at 2.79–2.80 Å", "structure": {"cell_A": [[0.0, 5.881, 0.0], [-8.503, 0.0, 0.0], [0.0, 0.0, 56.0]], "symbols": "O Cu Al O O Cu Al O O Cu Al O O Cu Al O O Cu Al O O Cu Al O O Cu Al O O Cu Al O O Cu Al O O Cu Al O O Cu Al O O Cu Al O O Cu Al O O Cu Al O O Cu Al O O Cu Al O O Cu Al O O Cu Al O O Cu Al O O Cu Al O O Cu Al O O Cu Al O O Cu Al O O Cu Al O In As In As In As In As In As In As In As In As In As In As In As In As In As In As In As In As In As In As In As In As In As In As", "substrate_atoms": 96, "positions_from_the_learned_potential_A": [[-4.25, 2.82, 7.18], [-4.25, 1.03, 7.67], [-5.67, 3.79, 7.75], [-4.25, 5.09, 8.09], [-5.67, 3.54, 9.58], [-5.67, 1.75, 10.05], [-4.25, 4.71, 10.02], [-5.67, 5.85, 10.53], [-4.25, 4.25, 11.88], [-4.25, 2.47, 12.39], [-5.67, 5.41, 12.39], [-4.25, 0.68, 12.91], [-5.67, 4.94, 14.23], [-5.67, 3.15, 14.74], [-4.25, 0.21, 14.74], [-5.67, 1.36, 15.26], [-4.25, 5.62, 16.58], [-4.25, 3.83, 17.1], [-5.67, 0.89, 17.1], [-4.25, 2.04, 17.62], [-5.67, 0.42, 18.94], [-5.67, 4.51, 19.46], [-4.25, 1.57, 19.46], [-5.68, 2.73, 19.97], [-4.25, 1.13, 21.29], [-4.25, 5.23, 21.77], [-5.68, 2.27, 21.81], [-4.25, 3.45, 22.25], [-5.62, 1.82, 23.64], [-5.66, 0.0, 24.18], [-4.25, 3.11, 24.05], [-5.64, 4.07, 24.71], [-1.42, 2.82, 7.18], [-1.42, 1.03, 7.67], [-2.83, 3.79, 7.75], [-1.42, 5.09, 8.09], [-2.84, 3.54, 9.58], [-2.83, 1.75, 10.05], [-1.42, 4.71, 10.02], [-2.83, 5.85, 10.53], [-1.42, 4.25, 11.88], [-1.42, 2.47, 12.39], [-2.83, 5.41, 12.39], [-1.42, 0.68, 12.91], [-2.83, 4.94, 14.23], [-2.83, 3.15, 14.74], [-1.42, 0.21, 14.74], [-2.83, 1.36, 15.26], [-1.42, 5.62, 16.58], [-1.42, 3.83, 17.1], [-2.83, 0.89, 17.1], [-1.42, 2.04, 17.62], [-2.83, 0.42, 18.94], [-2.83, 4.51, 19.46], [-1.42, 1.57, 19.46], [-2.82, 2.73, 19.97], [-1.41, 1.11, 21.32], [-1.41, 5.22, 21.84], [-2.83, 2.27, 21.81], [-1.41, 3.43, 22.36], [-2.88, 1.82, 23.64], [-2.85, 0.0, 24.19], [-1.45, 2.99, 24.24], [-2.86, 4.07, 24.71], [-7.09, 2.82, 7.18], [-7.09, 1.03, 7.67], [-0.0, 3.79, 7.75], [-7.09, 5.09, 8.09], [-0.0, 3.54, 9.58], [-8.5, 1.75, 10.05], [-7.09, 4.71, 10.02], [-0.0, 5.85, 10.53], [-7.09, 4.25, 11.88], [-7.09, 2.47, 12.39], [0.0, 5.41, 12.39], [-7.09, 0.68, 12.91], [-8.5, 4.94, 14.23], [0.0, 3.15, 14.74], [-7.09, 0.21, 14.74], [0.0, 1.36, 15.26], [-7.09, 5.62, 16.58], [-7.09, 3.83, 17.1], [-8.5, 0.89, 17.1], [-7.09, 2.04, 17.62], [0.0, 0.42, 18.94], [0.0, 4.51, 19.46], [-7.09, 1.57, 19.46], [-8.5, 2.73, 19.99], [-7.09, 1.11, 21.32], [-7.09, 5.22, 21.84], [-0.0, 2.28, 21.85], [-7.09, 3.43, 22.36], [-0.0, 1.82, 23.72], [-8.5, 5.84, 24.08], [-7.05, 2.99, 24.24], [-0.0, 4.07, 24.84], [-0.02, 5.87, 48.08], [-2.14, 1.29, 48.82], [-2.13, 2.48, 46.44], [-0.01, 3.99, 46.31], [-0.01, 5.46, 44.12], [-2.14, 1.09, 44.18], [-2.14, 2.49, 41.96], [-0.01, 4.0, 41.96], [-4.27, 5.43, 39.76], [-2.14, 1.06, 39.76], [-2.14, 2.49, 37.56], [-4.27, 4.0, 37.56], [-0.01, 5.43, 35.36], [-2.14, 1.06, 35.36], [-2.14, 2.49, 33.16], [-0.01, 4.0, 33.16], [-0.01, 5.47, 31.0], [-2.17, 1.05, 30.97], [-2.15, 2.45, 28.77], [-0.01, 3.91, 28.89], [-0.01, 5.42, 26.82], [-1.98, 1.23, 26.46], [-4.27, 5.87, 48.08], [-6.39, 1.29, 48.82], [-6.39, 2.48, 46.44], [-4.26, 3.99, 46.31], [-4.26, 5.46, 44.12], [-6.39, 1.09, 44.18], [-6.39, 2.49, 41.96], [-4.27, 4.0, 41.96], [-0.01, 5.43, 39.76], [-6.39, 1.06, 39.76], [-6.39, 2.49, 37.56], [-0.01, 4.0, 37.56], [-4.27, 5.43, 35.36], [-6.39, 1.06, 35.36], [-6.39, 2.49, 33.16], [-4.27, 4.0, 33.16], [-4.26, 5.38, 30.94], [-6.36, 1.05, 30.98], [-6.37, 2.44, 28.77], [-4.27, 4.0, 28.68], [-4.26, 5.79, 26.74], [-6.54, 1.23, 26.46]], "relaxed_positions_A": [[-4.25, 2.82, 7.18], [-4.25, 1.03, 7.67], [-5.67, 3.79, 7.75], [-4.25, 5.09, 8.09], [-5.67, 3.54, 9.58], [-5.67, 1.75, 10.05], [-4.25, 4.71, 10.02], [-5.67, 5.85, 10.53], [-4.25, 4.25, 11.88], [-4.25, 2.47, 12.39], [-5.67, 5.41, 12.39], [-4.25, 0.68, 12.91], [-5.67, 4.94, 14.23], [-5.67, 3.15, 14.74], [-4.25, 0.21, 14.74], [-5.67, 1.36, 15.26], [-4.25, 5.62, 16.58], [-4.25, 3.83, 17.1], [-5.67, 0.89, 17.1], [-4.25, 2.04, 17.62], [-5.67, 0.42, 18.94], [-5.67, 4.51, 19.46], [-4.25, 1.57, 19.46], [-5.68, 2.73, 19.97], [-4.25, 1.12, 21.28], [-4.25, 5.23, 21.79], [-5.68, 2.26, 21.81], [-4.25, 3.44, 22.25], [-5.63, 1.8, 23.63], [-5.64, -0.04, 24.13], [-4.25, 3.08, 24.05], [-5.64, 4.05, 24.71], [-1.42, 2.82, 7.18], [-1.42, 1.03, 7.67], [-2.83, 3.79, 7.75], [-1.42, 5.09, 8.09], [-2.84, 3.54, 9.58], [-2.83, 1.75, 10.05], [-1.42, 4.71, 10.02], [-2.83, 5.85, 10.53], [-1.42, 4.25, 11.88], [-1.42, 2.47, 12.39], [-2.83, 5.41, 12.39], [-1.42, 0.68, 12.91], [-2.83, 4.94, 14.23], [-2.83, 3.15, 14.74], [-1.42, 0.21, 14.74], [-2.83, 1.36, 15.26], [-1.42, 5.62, 16.58], [-1.42, 3.83, 17.1], [-2.83, 0.89, 17.1], [-1.42, 2.04, 17.62], [-2.83, 0.42, 18.94], [-2.83, 4.51, 19.46], [-1.42, 1.57, 19.46], [-2.82, 2.73, 19.97], [-1.41, 1.11, 21.31], [-1.42, 5.2, 21.84], [-2.83, 2.26, 21.81], [-1.41, 3.42, 22.36], [-2.88, 1.8, 23.63], [-2.86, -0.04, 24.13], [-1.45, 2.97, 24.23], [-2.87, 4.05, 24.71], [-7.09, 2.82, 7.18], [-7.09, 1.03, 7.67], [-0.0, 3.79, 7.75], [-7.09, 5.09, 8.09], [-0.0, 3.54, 9.58], [-8.5, 1.75, 10.05], [-7.09, 4.71, 10.02], [-0.0, 5.85, 10.53], [-7.09, 4.25, 11.88], [-7.09, 2.47, 12.39], [0.0, 5.41, 12.39], [-7.09, 0.68, 12.91], [-8.5, 4.94, 14.23], [0.0, 3.15, 14.74], [-7.09, 0.21, 14.74], [0.0, 1.36, 15.26], [-7.09, 5.62, 16.58], [-7.09, 3.83, 17.1], [-8.5, 0.89, 17.1], [-7.09, 2.04, 17.62], [0.0, 0.42, 18.94], [0.0, 4.51, 19.46], [-7.09, 1.57, 19.46], [-8.5, 2.73, 19.99], [-7.09, 1.11, 21.31], [-7.09, 5.2, 21.84], [-0.0, 2.27, 21.85], [-7.09, 3.42, 22.36], [-0.0, 1.79, 23.72], [-8.5, 5.81, 24.07], [-7.05, 2.97, 24.24], [-0.0, 4.03, 24.84], [-0.01, 5.86, 48.11], [-2.14, 1.27, 48.85], [-2.13, 2.46, 46.47], [-0.0, 3.97, 46.34], [-0.01, 5.44, 44.15], [-2.13, 1.07, 44.21], [-2.13, 2.47, 41.99], [-0.01, 3.98, 41.99], [-4.26, 5.41, 39.79], [-2.13, 1.04, 39.79], [-2.13, 2.47, 37.59], [-4.26, 3.98, 37.59], [-0.01, 5.41, 35.39], [-2.13, 1.04, 35.39], [-2.13, 2.47, 33.19], [-0.01, 3.98, 33.19], [-0.01, 5.46, 31.03], [-2.17, 1.04, 31.0], [-2.14, 2.42, 28.78], [-0.01, 3.91, 28.91], [-0.01, 5.38, 26.81], [-1.98, 1.2, 26.48], [-4.26, 5.86, 48.11], [-6.39, 1.27, 48.85], [-6.38, 2.46, 46.47], [-4.25, 3.97, 46.34], [-4.26, 5.44, 44.15], [-6.38, 1.07, 44.21], [-6.39, 2.47, 41.99], [-4.26, 3.98, 41.99], [-0.01, 5.41, 39.79], [-6.39, 1.04, 39.79], [-6.39, 2.47, 37.59], [-0.01, 3.98, 37.59], [-4.26, 5.41, 35.39], [-6.39, 1.04, 35.39], [-6.39, 2.47, 33.19], [-4.26, 3.98, 33.19], [-4.26, 5.36, 30.96], [-6.35, 1.04, 31.0], [-6.38, 2.42, 28.78], [-4.26, 3.99, 28.7], [-4.26, 5.72, 26.7], [-6.53, 1.2, 26.48]], "largest_force_eV_per_A": 0.017}, "notes_on_the_results": {"warnings": ["r²SCAN all but closes InAs's gap, so its edges are less sure."]}, "run_times": ["structure search with the learned potential PET-MAD and D3 (140 atoms): 220 s on 16 vCPUs (Intel Xeon).", "r²SCAN+rVV10 potentials and edges of a bulk crystal in our DFT code, 2 runs (2 to 4 atoms): 4 to 5 s each on 16 vCPUs (AMD EPYC).", "HSE06 band edges of a bulk crystal in our DFT code, 2 runs (2 to 4 atoms): 6 s each on 16 vCPUs (AMD EPYC).", "r²SCAN+rVV10 relaxation of a slab in our DFT code, 3 runs (44 to 140 atoms): 87 to 313 s each on 16 vCPUs (AMD EPYC, Intel Xeon).", "r²SCAN+rVV10 single point of a slab in our DFT code, 3 runs (44 to 140 atoms): 38 to 316 s each on 16 vCPUs (AMD EPYC, Intel Xeon)."]}